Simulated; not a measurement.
{"material": "P4/nmm ZrSiSe(001) on P-31m PbSb₂O₆(10-12)", "family": "metals on semiconductors and insulators", "design": {"substrate": "PbSb2O6", "film": "ZrSiSe", "fit": 1}, "method": "One abrupt interface between two stoichiometric slabs in vacuum, at 0 K, with the film strained to the substrate. Indices are on the axes of each space group's standard setting. Each crystal was relaxed beforehand in r²SCAN+rVV10 in VASP. The learned potential PET-MAD ranked its faces and endings, and with D3 chose the arrangement, and but for magnetic metals and some other magnets set the film's thinning and inner displacements and each slab's far face, which DFT holds as they are. r²SCAN+rVV10 in our DFT code (PAW, 480 eV, dipole correction) relaxed up to 6 Å on each side of the interface, and the same atoms of each slab alone, for up to three pairs of endings. The values are those of the pair with the highest work of separation less the cost of its two cuts, which is the potential's less what the bare slabs gain in DFT. Band edges are those of the unstrained bulk crystals in HSE06, plus any spin–orbit shift from r²SCAN in VASP, lined up by the atoms' potentials in each slab's middle, and followed to the interface along any field there.", "check_against_measurements": {"summary": "The barriers were compared with published measurements on 249 pairs, whatever face was measured and with a pair's two barriers related by its measured gap, and were 0.45 eV off for electrons and 0.53 for holes (root mean square), with the largest misses on wide gaps. Their differences between two substrates under one metal beat predicting none, though for electrons only narrowly without the gaps of over 5 eV, but those between two metals on one substrate didn't: they were 0.44 eV off against 0.38, though 70% of those measured at 0.2 eV or more had the right sign. The works were compared with those of 62 pairs, mostly from liquid drops on ceramics or glass and then raised by 28% (the median by which the solid metals' calculated surface energies exceed their liquids' measured surface tensions), and were 0.76 J/m² too high on average, most of all on nitrides, SiC and diamond, and their differences were worse than predicting none (1.04 against 0.54 J/m²). The dipole is unchecked. Where two metals' barriers were calculated to differ by 0.65 eV or more, the measured difference was typically a third of that, so a ranking of metals is the calculation's, and may not hold in real contacts. The 25 electron barriers that were calculated at 0.6 eV or less, with 1.5 eV or more for holes, were 0.5 eV too low on average. About a fifth of the library was added after this comparison: most of its magnets, ordered alloys and semimetals, every crystal of over 24 atoms, and those with Pr, Nd or a noble gas. Eleven electron barriers with those metals, seven of them Cr's, were then 0.77 eV off, or 0.43 without Cr on BN, which was 2.2 eV too low. Three more were stopped unfinished.", "properties": {"electron barrier": {"bar": "missed, with an error in a change of substrate of 0.63 eV, against a bar of 0.40 and 1.31 for predicting no change", "least_change_taken_as_resolved": "0.65 eV"}, "hole barrier": {"bar": "missed, with an error in a change of substrate of 0.80 eV, against a bar of 0.40 and 1.71 for predicting no change", "least_change_taken_as_resolved": "0.8 eV"}}, "failed": {"a barrier's change between two metals on one substrate": "an error of 0.44 eV, against a bar of 0.40 and 0.38 for predicting no change", "work of separation": "an error in a change of 1.04 J/m², against a bar of 0.45 and 0.54 for predicting no change"}}, "known_limit": "Against measurements of liquid metals on crystals with a gap, this method's works of separation did worse than predicting no change. They are those of ideal, clean faces, and can be many times the measured ones, above all on diamond, SiC and nitrides.", "warnings": ["Nothing tests how far the two crystals would react in time, or whether this interface could be grown. Other faces, endings or oxygen contents can give very different values."], "caution": "Some of these results are doubtful; see the notes after them.", "substrate": {"formula": "PbSb2O6", "space_group": "P-31m", "lattice_lengths_A": [5.313, 5.313, 5.35], "face": "(10-12)", "cells_in_the_ending": 1, "outer_planes_before_relaxing": "SbO, O at 0.5 Å, PbO₂ at 1.0 Å, SbO at 1.6 Å", "on_the_relaxed_bare_face": "each element's outermost atom lies at a depth of 0.0 Å for O, 0.7 Å for Sb and 1.1 Å for Pb", "hse06_gap_eV": 3.21, "r2scan_rvv10_gap_without_spin_orbit_coupling_eV": 2.53, "spin_orbit_coupling_included": true, "bare_ionisation_energy_eV": 7.38, "bare_electron_affinity_eV": 4.16}, "film": {"formula": "ZrSiSe", "space_group": "P4/nmm", "lattice_lengths_A": [3.61, 3.61, 8.538], "face": "(001)", "cells_in_the_ending": 1, "outer_planes_before_relaxing": "Se, Zr at 1.0 Å", "on_the_relaxed_bare_face": "each element's outermost atom lies at a depth of 0.0 Å for Se, 1.1 Å for Zr and 3.2 Å for Si", "note": "The lattice lengths are the unstrained crystal's, and the bare levels the strained film's.", "bare_work_function_eV": 4.97}, "fit": "4 cells of ZrSiSe(001) on 1 of PbSb₂O₆(10-12), with [110] along [1-210], in 56.6 Å² and 120 atoms; the film is strained by +4.3% and +4.1% in the plane and −4.1% along its normal", "values": {"electron_barrier_eV": 0.54, "hole_barrier_eV": 2.67, "work_of_separation_J_per_m2": 0.8, "shortest_distance_across_A": 2.16, "interface_dipole_eV": 0.27}, "standard_errors": {}, "definitions": {"electron_barrier_eV": "The substrate's conduction edge less the Fermi level.", "hole_barrier_eV": "The Fermi level less the substrate's valence edge.", "work_of_separation_J_per_m2": "The energy to part the interface into two relaxed slabs, with the film still strained.", "shortest_distance_across_A": "The shortest distance between an atom of the substrate and one of the film.", "interface_dipole_eV": "How far joining raises the film's levels against the substrate's, from where a common vacuum level puts them."}, "search": ["the learned potential PET-MAD, with D3's dispersion, relaxed 32 placings, and has a work of separation of 0.86 J/m² for this one", "PbSb₂O₆ ends, before relaxing and in one cell of its face, in SbO, O at 0.5 Å, PbO₂ at 1.0 Å, SbO at 1.6 Å", "ZrSiSe ends, before relaxing and in one cell of its face, in Se, Zr at 1.0 Å"], "other_endings": [], "bonding": "shortest distance across 2.16 Å (Zr–O, the film's atom first); contacts within 1.17 times their covalent radii and 0.7 Å of both atoms' shortest: Zr–O 3.5 per nm² at 2.16–2.61 Å, Se–Sb 1.8 per nm² at 2.61 Å", "structure": {"cell_A": [[5.313, 0.0, 0.0], [0.0, 10.645, 0.0], [0.0, 0.0, 48.0]], "symbols": "O Sb O O Pb O O Sb O O Sb O O Pb O O Sb O O Sb O O Pb O O Sb O O Sb O O Pb O O Sb O O Sb O O Pb O O Sb O O Sb O O Pb O O Sb O O Sb O O Pb O O Sb O O Sb O O Pb O O Sb O Se Zr Si Si Zr Se Se Zr Si Si Zr Se Se Zr Si Si Zr Se Se Zr Si Si Zr Se Se Zr Si Si Zr Se Se Zr Si Si Zr Se Se Zr Si Si Zr Se Se Zr Si Si Zr Se", "substrate_atoms": 72, "positions_from_the_learned_potential_A": [[3.21, 9.74, 6.8], [2.95, 7.93, 7.47], [2.01, 6.44, 6.88], [1.05, 0.9, 7.6], [2.6, 4.23, 7.93], [4.58, 7.27, 8.08], [3.68, 1.87, 8.17], [2.65, 0.14, 8.43], [2.05, 8.88, 8.92], [0.67, 3.4, 9.07], [0.03, 1.46, 9.19], [4.32, 10.42, 9.49], [3.61, 4.77, 10.0], [5.3, 8.17, 10.09], [1.68, 0.77, 10.09], [1.01, 5.77, 10.56], [5.31, 4.08, 10.86], [4.68, 2.21, 10.94], [3.29, 7.26, 11.46], [2.64, 5.4, 11.66], [1.64, 3.7, 11.93], [1.01, 8.79, 12.34], [2.66, 1.4, 12.42], [4.31, 4.66, 12.5], [3.66, 9.75, 12.9], [2.66, 8.05, 13.19], [2.02, 6.17, 13.37], [0.64, 0.61, 13.77], [0.0, 9.37, 13.96], [4.31, 7.68, 14.25], [3.66, 2.12, 14.65], [0.0, 5.38, 14.73], [1.65, 8.63, 14.81], [1.01, 3.08, 15.21], [5.31, 1.38, 15.5], [4.67, 10.14, 15.69], [3.3, 4.59, 16.09], [2.66, 2.71, 16.27], [1.65, 1.01, 16.56], [1.01, 6.1, 16.96], [2.66, 9.36, 17.04], [4.31, 1.97, 17.12], [3.66, 7.06, 17.52], [2.66, 5.36, 17.81], [2.02, 3.48, 18.0], [0.64, 8.57, 18.4], [0.0, 6.69, 18.59], [4.31, 4.99, 18.88], [3.66, 10.08, 19.28], [0.0, 2.69, 19.36], [1.65, 5.95, 19.44], [1.01, 0.38, 19.8], [0.01, 9.34, 20.1], [4.65, 7.47, 20.32], [3.21, 1.92, 20.79], [2.64, 0.03, 20.87], [1.66, 8.95, 21.18], [0.9, 3.31, 21.72], [2.76, 6.69, 21.69], [4.35, 10.06, 21.71], [3.58, 4.31, 22.41], [2.55, 2.6, 22.56], [1.92, 0.67, 22.64], [0.7, 5.68, 23.1], [5.25, 3.86, 23.4], [4.23, 2.12, 23.53], [4.33, 7.98, 23.53], [5.24, 10.54, 23.78], [1.52, 2.99, 24.21], [1.51, 7.31, 25.49], [5.24, 6.72, 24.58], [4.6, 4.88, 25.1], [1.74, 2.05, 41.2], [1.74, 10.04, 40.16], [0.42, 0.72, 38.04], [3.07, 0.72, 38.04], [1.74, 2.05, 35.92], [1.74, 10.03, 34.97], [1.74, 2.05, 32.94], [1.74, 10.03, 31.99], [0.42, 0.72, 29.89], [3.07, 0.73, 29.89], [1.74, 2.05, 27.77], [1.75, 10.15, 26.71], [1.74, 7.37, 41.2], [1.74, 4.71, 40.16], [0.42, 6.04, 38.04], [3.07, 6.04, 38.04], [1.74, 7.37, 35.92], [1.74, 4.71, 34.97], [1.74, 7.37, 32.94], [1.74, 4.71, 31.99], [0.41, 6.03, 29.86], [3.07, 6.03, 29.85], [1.64, 7.36, 27.62], [1.8, 4.62, 26.84], [4.4, 4.71, 41.2], [4.4, 2.05, 40.16], [3.07, 3.38, 38.04], [0.41, 3.38, 38.04], [4.4, 4.71, 35.92], [4.4, 2.05, 34.97], [4.4, 4.71, 32.94], [4.4, 2.05, 31.99], [3.09, 3.37, 29.87], [0.41, 3.37, 29.88], [4.43, 4.65, 27.68], [4.41, 2.0, 26.75], [4.4, 10.04, 41.2], [4.4, 7.37, 40.16], [3.07, 8.71, 38.04], [0.41, 8.7, 38.04], [4.4, 10.03, 35.92], [4.4, 7.37, 34.97], [4.4, 10.03, 32.94], [4.4, 7.37, 31.99], [3.05, 8.7, 29.86], [0.42, 8.71, 29.87], [4.4, 10.1, 27.8], [4.26, 7.43, 26.91]], "relaxed_positions_A": [[3.21, 9.74, 6.8], [2.95, 7.93, 7.47], [2.01, 6.44, 6.88], [1.05, 0.9, 7.6], [2.6, 4.23, 7.93], [4.58, 7.27, 8.08], [3.68, 1.87, 8.17], [2.65, 0.14, 8.43], [2.05, 8.88, 8.92], [0.67, 3.4, 9.07], [0.03, 1.46, 9.19], [4.32, 10.42, 9.49], [3.61, 4.77, 10.0], [5.3, 8.17, 10.09], [1.68, 0.77, 10.09], [1.01, 5.77, 10.56], [5.31, 4.08, 10.86], [4.68, 2.21, 10.94], [3.29, 7.26, 11.46], [2.64, 5.4, 11.66], [1.64, 3.7, 11.93], [1.01, 8.79, 12.34], [2.66, 1.4, 12.42], [4.31, 4.66, 12.5], [3.66, 9.75, 12.9], [2.66, 8.05, 13.19], [2.02, 6.17, 13.37], [0.64, 0.61, 13.77], [0.0, 9.37, 13.96], [4.31, 7.68, 14.25], [3.66, 2.12, 14.65], [0.0, 5.38, 14.73], [1.65, 8.63, 14.81], [1.01, 3.08, 15.21], [5.31, 1.38, 15.5], [4.67, 10.14, 15.69], [3.3, 4.59, 16.09], [2.66, 2.71, 16.27], [1.65, 1.01, 16.56], [1.01, 6.1, 16.96], [2.66, 9.36, 17.04], [4.31, 1.97, 17.12], [3.66, 7.06, 17.52], [2.66, 5.36, 17.81], [2.02, 3.48, 18.0], [0.64, 8.57, 18.4], [0.0, 6.69, 18.59], [4.31, 4.99, 18.88], [3.66, 10.08, 19.28], [0.0, 2.69, 19.36], [1.65, 5.95, 19.44], [1.01, 0.38, 19.77], [0.0, 9.34, 20.1], [4.65, 7.48, 20.3], [3.21, 1.93, 20.74], [2.63, 0.04, 20.86], [1.65, 8.97, 21.18], [0.9, 3.33, 21.65], [2.82, 6.74, 21.81], [4.34, 10.05, 21.7], [3.59, 4.34, 22.32], [2.56, 2.64, 22.49], [1.93, 0.7, 22.61], [0.72, 5.7, 23.05], [5.26, 3.89, 23.33], [4.24, 2.15, 23.46], [4.32, 7.92, 23.45], [5.25, 10.59, 23.78], [1.52, 3.01, 24.13], [1.56, 7.29, 25.39], [5.26, 6.72, 24.55], [4.59, 4.87, 25.01], [1.75, 2.03, 41.15], [1.75, 10.01, 40.11], [0.42, 0.7, 37.99], [3.08, 0.69, 37.99], [1.75, 2.02, 35.87], [1.75, 10.01, 34.92], [1.75, 2.02, 32.89], [1.75, 10.01, 31.93], [0.43, 0.69, 29.82], [3.07, 0.71, 29.82], [1.75, 2.03, 27.7], [1.74, 10.14, 26.59], [1.75, 7.35, 41.15], [1.75, 4.69, 40.11], [0.42, 6.02, 37.99], [3.08, 6.02, 37.99], [1.75, 7.35, 35.87], [1.75, 4.69, 34.92], [1.75, 7.35, 32.89], [1.75, 4.69, 31.93], [0.42, 6.0, 29.78], [3.06, 6.02, 29.78], [1.67, 7.34, 27.55], [1.8, 4.59, 26.76], [4.41, 4.69, 41.15], [4.41, 2.03, 40.11], [3.08, 3.36, 37.99], [0.42, 3.36, 37.99], [4.41, 4.69, 35.87], [4.41, 2.02, 34.92], [4.41, 4.69, 32.89], [4.41, 2.03, 31.93], [3.11, 3.35, 29.81], [0.4, 3.37, 29.8], [4.42, 4.63, 27.6], [4.42, 1.97, 26.65], [4.41, 10.01, 41.15], [4.41, 7.35, 40.11], [3.08, 8.68, 37.99], [0.42, 8.68, 37.99], [4.41, 10.01, 35.87], [4.41, 7.35, 34.92], [4.41, 10.01, 32.89], [4.41, 7.35, 31.93], [3.05, 8.67, 29.78], [0.43, 8.7, 29.79], [4.4, 10.09, 27.74], [4.29, 7.42, 26.86]], "largest_force_eV_per_A": 0.067}, "notes_on_the_results": {"warnings": ["ZrSiSe has few states at its Fermi level, which its faces, strain or doping can therefore move, and it's calculated without spin–orbit coupling.", "The joined cell has rearranged, moving an atom of O in PbSb₂O₆ by 1.5 Å, and another search could end elsewhere."]}, "run_times": ["structure search with the learned potential PET-MAD and D3 (120 atoms): 304 s on 16 vCPUs (AMD EPYC).", "r²SCAN+rVV10 potentials and edges of a bulk crystal in our DFT code (9 atoms): 5 s on 16 vCPUs (AMD EPYC).", "HSE06 band edges of a bulk crystal in our DFT code (9 atoms): 10 s on 16 vCPUs (AMD EPYC).", "r²SCAN+rVV10 relaxation of a slab in our DFT code, 3 runs (48 to 120 atoms): 52 to 530 s each on 16 vCPUs (AMD EPYC).", "r²SCAN+rVV10 single point of a slab in our DFT code (120 atoms): 473 s on 60 vCPUs (AMD EPYC).", "r²SCAN+rVV10 single point of a slab in our DFT code, 2 runs (48 to 72 atoms): 94 to 225 s each on 16 vCPUs (AMD EPYC)."]}